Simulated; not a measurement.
{"material": "F-43m GaSb(111)B on P6₃mc CdSe(0001)A", "family": "junctions of semiconductors and insulators", "design": {"substrate": "CdSe", "film": "GaSb", "fit": 1}, "method": "One abrupt interface between two stoichiometric slabs in vacuum, at 0 K, with the film strained to the substrate. Indices are on the axes of each space group's standard setting. Each crystal was relaxed beforehand in r²SCAN+rVV10 in VASP. The learned potential PET-MAD ranked its faces and endings, and with D3 chose the arrangement, and but for magnetic metals and some other magnets set the film's thinning and inner displacements and each slab's far face, which DFT holds as they are. r²SCAN+rVV10 in our DFT code (PAW, 480 eV, dipole correction) relaxed up to 6 Å on each side of the interface, and the same atoms of each slab alone, for up to three pairs of endings. The values are those of the pair with the highest work of separation less the cost of its two cuts, which is the potential's less what the bare slabs gain in DFT. Band edges are those of the unstrained bulk crystals in HSE06, plus any spin–orbit shift from r²SCAN in VASP, lined up by the atoms' potentials in each slab's middle, and followed to the interface along any field there.", "check_against_measurements": {"summary": "The valence offsets were compared with published measurements on 103 pairs, whatever face was measured, and the conduction offsets on 40, many of them derived from measured gaps. They were 0.91 and 0.93 eV off (root mean square). Half of the valence offsets were within 0.38 eV, but 19 missed by over 1 eV, and the worst by 3.9 eV. Sorted afterwards, those with a face that is said to be made neutral by a partly filled plane, or with a warning of a field, did no better than predicting no change, and those with a gap of over 6 eV were about 1.2 eV off. The work and the dipole are unchecked. About a fifth of the library was added after this comparison: most of its magnets, ordered alloys and semimetals, every crystal of over 24 atoms, and those with Pr, Nd or a noble gas.", "properties": {"valence offset": {"bar": "missed, with a mean error in a change of 0.92 eV, against a bar of 0.35 and 1.76 for predicting no change", "least_change_taken_as_resolved": "0.95 eV"}, "conduction offset": {"bar": "missed, with a mean error in a change of 0.70 eV, against a bar of 0.35 and 1.42 for predicting no change", "least_change_taken_as_resolved": "0.95 eV"}}}, "known_limit": "Our DFT code often warns that a k-mesh, which is shifted off Γ, lacks the crystal's symmetry. For 107 bulk crystals with that warning, the HSE06 gaps were within 0.1 eV of VASP's. Its effect on the slabs is untested.", "warnings": ["Nothing tests how far the two crystals would react in time, or whether this interface could be grown. Other faces, endings or oxygen contents can give very different values."], "caution": "Some of these results are doubtful; see the notes after them.", "substrate": {"formula": "CdSe", "space_group": "P6_3mc", "lattice_lengths_A": [4.328, 4.328, 7.049], "face": "(0001)A", "cells_in_the_ending": 4, "outer_planes_before_relaxing": "Cd₃, Se₄ at 0.9 Å", "on_the_relaxed_bare_face": "each element's outermost atom lies at a depth of 0.0 Å for Se and 0.0 Å for Cd", "hse06_gap_eV": 1.46, "r2scan_rvv10_gap_without_spin_orbit_coupling_eV": 1.08, "spin_orbit_coupling_included": true, "bare_ionisation_energy_eV": 5.74, "bare_electron_affinity_eV": 4.29}, "film": {"formula": "GaSb", "space_group": "F-43m", "lattice_lengths_A": [6.11, 6.11, 6.11], "face": "(111)B", "cells_in_the_ending": 4, "outer_planes_before_relaxing": "Ga, Sb₄ at 2.6 Å", "on_the_relaxed_bare_face": "each element's outermost atom lies at a depth of 0.0 Å for Ga and 0.9 Å for Sb", "note": "The lattice lengths are the unstrained crystal's, and the bare levels the strained film's.", "hse06_gap_eV": 0.61, "r2scan_rvv10_gap_without_spin_orbit_coupling_eV": 0.49, "spin_orbit_coupling_included": true, "bare_ionisation_energy_eV": 4.55, "bare_electron_affinity_eV": 3.94}, "fit": "4 cells of GaSb(111)B on 4 of CdSe(0001)A, with [1-10] along [11-20], in 64.9 Å² and 112 atoms; the film is strained by +0.2% and +0.2% in the plane and +0.0% along its normal", "values": {"valence_offset_eV": 1.53, "conduction_offset_eV": 0.69, "work_of_separation_J_per_m2": 1.19, "shortest_distance_across_A": 2.51, "interface_dipole_eV": 0.34, "alignment": "a broken gap (type III), with the lower conduction edge in CdSe and the higher valence edge in GaSb"}, "standard_errors": {"valence_offset_eV": 0.2, "conduction_offset_eV": 0.2, "interface_dipole_eV": 0.2}, "definitions": {"valence_offset_eV": "The film's valence edge less the substrate's.", "conduction_offset_eV": "The film's conduction edge less the substrate's.", "work_of_separation_J_per_m2": "The energy to part the interface into two relaxed slabs, with the film still strained.", "shortest_distance_across_A": "The shortest distance between an atom of the substrate and one of the film.", "interface_dipole_eV": "How far joining raises the film's levels against the substrate's, from where a common vacuum level puts them.", "standard_errors": "Rough allowances for tied endings, a field in a slab, charge in r²SCAN's bands or a semimetal's gap on the k-mesh. They aren't statistical, and leave out the method's own error."}, "search": ["the learned potential PET-MAD, with D3's dispersion, relaxed 64 placings of 4 pairs of endings, and has a work of separation of 1.23 J/m² for this one", "CdSe(0001)A is made neutral by a partly filled outer plane, and ends, before relaxing and in 4 cells of its face, in Cd₃, Se₄ at 0.9 Å", "GaSb(111)B is made neutral by a partly filled outer plane, and ends, before relaxing and in 4 cells of its face, in Ga, Sb₄ at 2.6 Å"], "other_endings": ["in the same DFT with CdSe ending in Se, Cd₄ at 2.7 Å and GaSb ending in Sb₃, Ga₄ at 0.9 Å, which ranks 0.05 J/m² behind: valence offset +1.10 eV, conduction offset +0.26 eV, dipole −0.61 eV and work of separation 1.57 J/m², with a bare ionisation energy of 6.78 eV for CdSe, a bare ionisation energy of 5.06 eV for GaSb and Ga–Se nearest across (its joined cell's furthest atom, of Se, moved 0.22 Å; less sure, for a field in a slab and a rearranged bare slab)", "in the same DFT with CdSe ending in Se, Cd₄ at 2.7 Å, which ranks 0.72 J/m² behind: valence offset +1.64 eV, conduction offset +0.80 eV, dipole −0.58 eV and work of separation 0.76 J/m², with a bare ionisation energy of 6.78 eV for CdSe and Ga–Cd nearest across (its joined cell's furthest atom, of Ga, moved 2.33 Å; less sure, for charge in r²SCAN's own bands, a rearranged joined cell and a rearranged bare slab)"], "bonding": "shortest distance across 2.51 Å (Ga–Se, the film's atom first); contacts within 1.17 times their covalent radii and 0.7 Å of both atoms' shortest: Ga–Se 4.6 per nm² at 2.51 Å, Sb–Cd 4.6 per nm² at 2.75 Å", "structure": {"cell_A": [[8.657, 0.0, 0.0], [-4.328, 7.497, 0.0], [0.0, 0.0, 60.48]], "symbols": "Cd Se Se Se Se Cd Cd Cd Cd Se Se Se Se Cd Cd Cd Cd Se Se Se Se Cd Cd Cd Cd Se Se Se Se Cd Cd Cd Cd Se Se Se Se Cd Cd Cd Cd Se Se Se Se Cd Cd Cd Cd Se Se Se Se Cd Cd Cd Ga Ga Ga Sb Sb Sb Sb Ga Ga Ga Ga Sb Sb Sb Sb Ga Ga Ga Ga Sb Sb Sb Sb Ga Ga Ga Ga Sb Sb Sb Sb Ga Ga Ga Ga Sb Sb Sb Sb Ga Ga Ga Ga Sb Sb Sb Sb Ga Ga Ga Ga Sb Sb Sb Sb Ga", "substrate_atoms": 56, "positions_from_the_learned_potential_A": [[6.49, 3.73, 6.69], [6.5, 1.34, 7.72], [4.42, 4.94, 7.72], [2.17, 1.25, 7.48], [-0.09, 4.95, 7.7], [2.17, 6.24, 8.38], [4.15, 2.38, 8.69], [-2.16, 6.46, 8.69], [0.19, 2.4, 8.69], [2.16, 6.25, 11.1], [4.32, 2.49, 11.31], [-2.16, 6.26, 11.31], [0.01, 2.49, 11.31], [6.49, 1.25, 12.11], [4.33, 5.0, 12.11], [2.16, 1.25, 12.11], [0.0, 5.0, 12.11], [6.49, 1.25, 14.77], [4.33, 5.0, 14.77], [2.16, 1.25, 14.77], [0.0, 5.0, 14.77], [2.16, 6.25, 15.64], [4.33, 2.5, 15.64], [-2.16, 6.25, 15.64], [0.0, 2.5, 15.64], [2.16, 6.25, 18.29], [4.33, 2.5, 18.29], [-2.16, 6.25, 18.29], [0.0, 2.5, 18.29], [6.49, 1.25, 19.16], [4.33, 5.0, 19.16], [2.16, 1.25, 19.16], [0.0, 5.0, 19.16], [6.49, 1.25, 21.81], [4.33, 5.0, 21.81], [2.16, 1.25, 21.81], [0.0, 5.0, 21.81], [2.16, 6.25, 22.69], [4.33, 2.5, 22.69], [-2.16, 6.25, 22.69], [0.0, 2.5, 22.69], [2.18, 6.23, 25.32], [4.37, 2.49, 25.36], [-2.15, 6.2, 25.36], [-0.01, 2.49, 25.36], [6.51, 1.2, 26.2], [4.32, 4.99, 26.21], [2.18, 1.23, 26.1], [0.04, 4.99, 26.21], [6.52, 1.06, 28.89], [4.23, 5.04, 28.89], [2.19, 1.21, 28.76], [0.16, 5.04, 28.89], [4.31, 2.44, 29.78], [-2.13, 6.27, 29.78], [0.08, 2.43, 29.78], [6.34, 3.8, 53.79], [2.35, 3.8, 53.79], [4.35, 7.26, 53.79], [0.02, 2.46, 53.66], [4.35, 2.14, 53.75], [-1.87, 6.36, 53.74], [1.91, 6.37, 53.74], [0.03, 2.46, 50.97], [4.36, 2.46, 51.08], [-2.13, 6.21, 51.07], [2.19, 6.21, 51.07], [2.2, 1.21, 50.13], [6.51, 1.21, 50.13], [0.03, 4.97, 50.13], [4.36, 4.96, 50.15], [2.2, 1.21, 47.49], [6.52, 1.21, 47.49], [0.03, 4.96, 47.49], [4.36, 4.96, 47.49], [0.03, 7.45, 46.61], [-4.3, 7.45, 46.61], [2.2, 3.71, 46.61], [-2.13, 3.71, 46.61], [0.03, 7.45, 43.97], [-4.3, 7.45, 43.97], [2.2, 3.71, 43.97], [-2.13, 3.71, 43.97], [2.2, 6.21, 43.09], [-2.13, 6.21, 43.09], [4.36, 2.46, 43.09], [0.03, 2.46, 43.09], [2.2, 6.21, 40.44], [-2.13, 6.21, 40.44], [4.36, 2.46, 40.44], [0.03, 2.46, 40.44], [4.36, 4.96, 39.56], [0.03, 4.96, 39.56], [6.52, 1.21, 39.56], [2.2, 1.21, 39.56], [4.36, 4.96, 36.91], [0.03, 4.96, 36.91], [6.52, 1.21, 36.91], [2.2, 1.21, 36.91], [-2.13, 3.71, 36.06], [2.2, 3.71, 36.03], [4.35, 7.45, 36.03], [0.04, 7.45, 36.03], [-2.13, 3.71, 33.42], [2.2, 3.69, 33.37], [-4.28, 7.47, 33.37], [0.01, 7.47, 33.37], [0.02, 2.46, 32.54], [4.38, 2.47, 32.54], [-2.13, 6.19, 32.54], [2.2, 6.21, 32.47], [2.19, 6.21, 29.79]], "relaxed_positions_A": [[6.49, 3.73, 6.69], [6.5, 1.34, 7.72], [4.42, 4.94, 7.72], [2.17, 1.25, 7.48], [-0.09, 4.95, 7.7], [2.17, 6.24, 8.38], [4.15, 2.38, 8.69], [-2.16, 6.46, 8.69], [0.19, 2.4, 8.69], [2.16, 6.25, 11.1], [4.32, 2.49, 11.31], [-2.16, 6.26, 11.31], [0.01, 2.49, 11.31], [6.49, 1.25, 12.11], [4.33, 5.0, 12.11], [2.16, 1.25, 12.11], [0.0, 5.0, 12.11], [6.49, 1.25, 14.77], [4.33, 5.0, 14.77], [2.16, 1.25, 14.77], [0.0, 5.0, 14.77], [2.16, 6.25, 15.64], [4.33, 2.5, 15.64], [-2.16, 6.25, 15.64], [0.0, 2.5, 15.64], [2.16, 6.25, 18.29], [4.33, 2.5, 18.29], [-2.16, 6.25, 18.29], [0.0, 2.5, 18.29], [6.49, 1.25, 19.16], [4.33, 5.0, 19.16], [2.16, 1.25, 19.16], [0.0, 5.0, 19.16], [6.49, 1.25, 21.81], [4.33, 5.0, 21.81], [2.16, 1.25, 21.81], [0.0, 5.0, 21.81], [2.16, 6.25, 22.69], [4.33, 2.5, 22.69], [-2.16, 6.25, 22.69], [0.0, 2.5, 22.69], [2.18, 6.23, 25.31], [4.37, 2.5, 25.34], [-2.15, 6.2, 25.34], [-0.01, 2.5, 25.34], [6.5, 1.2, 26.22], [4.31, 5.0, 26.22], [2.17, 1.23, 26.12], [0.04, 5.0, 26.22], [6.52, 1.06, 28.88], [4.22, 5.04, 28.89], [2.2, 1.21, 28.74], [0.17, 5.04, 28.89], [4.31, 2.43, 29.78], [-2.13, 6.27, 29.78], [0.09, 2.43, 29.78], [6.33, 3.81, 53.79], [2.33, 3.81, 53.78], [4.33, 7.27, 53.78], [0.0, 2.47, 53.65], [4.33, 2.15, 53.75], [-1.88, 6.37, 53.74], [1.89, 6.38, 53.74], [0.02, 2.47, 50.96], [4.34, 2.47, 51.07], [-2.15, 6.22, 51.07], [2.17, 6.22, 51.07], [2.19, 1.22, 50.12], [6.5, 1.22, 50.12], [0.01, 4.98, 50.12], [4.34, 4.97, 50.15], [2.18, 1.22, 47.49], [6.51, 1.22, 47.49], [0.02, 4.97, 47.49], [4.35, 4.97, 47.49], [0.02, 7.47, 46.61], [-4.31, 7.47, 46.61], [2.18, 3.72, 46.61], [-2.15, 3.72, 46.61], [0.02, 7.47, 43.96], [-4.31, 7.47, 43.96], [2.18, 3.72, 43.96], [-2.15, 3.72, 43.96], [2.18, 6.22, 43.08], [-2.15, 6.22, 43.08], [4.35, 2.47, 43.08], [0.02, 2.47, 43.08], [2.18, 6.22, 40.44], [-2.15, 6.22, 40.44], [4.35, 2.47, 40.44], [0.02, 2.47, 40.44], [4.35, 4.97, 39.56], [0.02, 4.97, 39.56], [6.51, 1.22, 39.56], [2.18, 1.22, 39.56], [4.35, 4.97, 36.91], [0.02, 4.97, 36.91], [6.51, 1.22, 36.91], [2.18, 1.22, 36.91], [-2.15, 3.72, 36.06], [2.18, 3.73, 36.03], [4.34, 7.46, 36.03], [0.03, 7.46, 36.03], [-2.13, 3.71, 33.42], [2.19, 3.69, 33.38], [-4.28, 7.47, 33.38], [0.02, 7.47, 33.38], [0.02, 2.47, 32.53], [4.37, 2.47, 32.53], [-2.13, 6.2, 32.53], [2.19, 6.21, 32.46], [2.19, 6.21, 29.78]], "largest_force_eV_per_A": 0.02}, "notes_on_the_results": {"warnings": ["Alone, the slab of CdSe carries a field, by which its bare levels were moved 0.18 eV.", "CdSe's bare levels, and so the dipole, are those of its partly filled plane, and may be far from a real surface's. So may the line-up, where the crystals hardly bond.", "The slab of GaSb carries a field, by which its levels are put 0.13 eV higher at the interface than in its middle. The values are less sure for that.", "GaSb's bare levels, and so the dipole, are those of its partly filled plane, and may be far from a real surface's. So may the line-up, where the crystals hardly bond.", "In r²SCAN's narrower gaps the two crystals' bands overlap, so charge that passes between them may make the offsets too small.", "Alone, the slab of GaSb has rearranged, moving an atom of Ga by 2.8 Å. Its bare levels are that slab's, and the work is measured against it."]}, "run_times": ["structure search with the learned potential PET-MAD and D3 (112 atoms): 299 s on 16 vCPUs (AMD EPYC).", "r²SCAN+rVV10 potentials and edges of a bulk crystal in our DFT code, 2 runs (2 to 4 atoms): 4 to 6 s each on 16 vCPUs (AMD EPYC).", "HSE06 band edges of a bulk crystal in our DFT code, 2 runs (2 to 4 atoms): 8 to 26 s each on 16 vCPUs (AMD EPYC, Intel Xeon).", "r²SCAN+rVV10 relaxation of a slab in our DFT code, 7 runs (56 to 112 atoms): 46 to 252 s each on 16 vCPUs (AMD EPYC).", "r²SCAN+rVV10 single point of a slab in our DFT code, 7 runs (56 to 112 atoms): 52 to 441 s each on 16 vCPUs (AMD EPYC, Intel Xeon)."]}